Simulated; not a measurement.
{"formula": "Ba3Cu4Al4", "space_group": "I-43m", "property": "orbital make-up of the electronic states", "method": {"name": "r²SCAN, with Löwdin's projections of the states", "program": "our DFT code", "known_error": "In our tests on 61 crystals, our DFT code and VASP agreed within 0.05 eV on a centre and 1 point on a share nine times in ten, but another choice of orbitals often changes a share by 10 to 60% of itself, and typically moves a centre by 0.1 eV, or by 0.3 for an early metal's d and 0.7 for a metal's p."}, "notes": ["Our DFT code projects the states on free atoms' orbitals, made orthogonal by Löwdin's method, and our own script averages over energy, so counts and shares are approximate.", "A shell's centre is the mean energy of the middle 80% of its filled states, over all its element's atoms, and its marks are the means around their 10% and 90% points. Its count includes its share of the bonds, so a formally empty shell has one too.", "Energies are from the Fermi level, and states are counted down to −12 eV, or −17 for Ba 5p and Al 3p. A shell may have gaps between its marks, so its centre is a mean and needn't be a level. Weight in a distant band can pull a mark far out, and the centre too.", "Densities of states are of both spins, and are converged to about 5%, except beside narrow peaks and in dips. Those at the Fermi level are averaged over about 0.1 eV, so beside a steep edge they take in its tail.", "The rest of the states lies in shells that aren't named, such as most elements' outer s, or in no orbital, as between the atoms. Most metals' empty p shells aren't projected on, so their neighbours' counts and shares take in part of that weight.", "The empty d shell of Ba is projected on for the shares, and not for the counts.", "The d shell of Ba is wide enough to take in part of the neighbours' states, so its weight at the Fermi level can be too high.", "These states are calculated without spin–orbit coupling, which would split Ba 5p."], "values": {"filled_shells": {"Ba 5p": {"electrons_per_atom": 5.9, "centre_eV": -13.76, "lower_mark_eV": -14.0, "upper_mark_eV": -13.0}, "Cu 3d": {"electrons_per_atom": 9.8, "centre_eV": -3.14, "lower_mark_eV": -3.6, "upper_mark_eV": -2.8}, "Al 3p": {"electrons_per_atom": 2.8, "centre_eV": -2.44, "lower_mark_eV": -7.0, "upper_mark_eV": -0.2}}, "states_at_the_fermi_level_per_eV_per_atom": 1.07, "mean_states_per_eV_per_atom_in_ranges_from_the_fermi_level": {"−1.5 to 0 eV": 0.46, "−0.3 to 0 eV": 0.95, "0 to 0.3 eV": 0.63, "0 to 1.5 eV": 0.44}, "shares_at_the_fermi_level_percent": {"Ba 5d": 43, "Al 3p": 36, "Cu 3d": 5, "the rest": 16}, "states_at_the_fermi_level_per_eV_per_atom_of_its_element": {"Ba 5d": 1.68, "Cu 3d": 0.15, "Al 3p": 1.07}}, "structure": {"cell": {"a": 8.014}, "sites": [["Ba", "6b", 0, 0.5, 0.5], ["Cu", "8c", 0.185, 0.185, 0.185], ["Al", "8c", 0.3713, 0.3713, 0.3713]], "relaxed_in": "r²SCAN", "starting_structure": "a guess, made by putting other elements into a known structure and scaling its cell"}, "ground_state": {"method": "r²SCAN", "program": "our DFT code", "energy_above_hull_meV_per_atom": 127, "magnetic_order": "none"}, "notes_on_the_results": {"notes": ["Within 1.5 eV of the Fermi level the density of states, per eV and atom and averaged over about 0.1 eV, is highest (1.13) at −0.05 eV. It stays above half of that from −0.28 to +0.13 eV. Within 1.5 eV of the Fermi level it is lowest (0.22) at −0.45 eV."]}, "run_times": {"this_property": ["Our DFT code, r²SCAN single point with density of states, 2 runs (11 atoms, 6×6×6 k-mesh, 12×12×12 k-mesh for the density of states): 21 to 23 s each on 16 vCPUs (AMD EPYC).", "Of these, the runs added for the analysis of the shells (methods run: r²SCAN) used 5.6 vCPU-minutes.", "Of these, the runs added for the analysis of the Fermi level (methods run: r²SCAN) used 6.1 vCPU-minutes.", "A calculation may also rest on runs that weren't added for it."]}}